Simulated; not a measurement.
{"property": "segregation of a dopant, solute or vacancy to a planar fault", "host": "InN", "host_structure": "wurtzite", "fault": "inversion domain boundary of the type IDB* on (1 0 -1 0)", "guest": "Sb on a site of In, neutral", "series": ["Guests on sites of In at the inversion domain boundary of the type IDB* on (1 0 -1 0) in wurtzite InN"], "definition": "A segregation energy is that of the cell with the guest at a site, less that with it at the reference, 8.2 Å from the fault's middle. A negative one means that the fault binds the guest. The two elements change places across the boundary, and one side is shifted by c/2, so that as built no like atoms bond. The record is for this charge alone, which needn't be the stable one.", "method": "r²SCAN, with plane waves and PAW, in a fixed periodic cell of 288 sites, in which the faults lie 18 Å apart and the guest 10.6 Å from its images. The learned potential PET-MAD, which knows no charge, relaxed 24 starts, with the guest or its neighbours pushed off each site. r²SCAN relaxed every atom, from each ideal site, and from six pushes of the guest or a neighbour, shaken and without symmetry. The plane waves faded out smoothly about a cutoff of 510 eV, with Gaussian smearing of 0.01 eV, and energies are taken to zero width. The k-mesh was 2×2×1, shifted off Γ. The DFT code's search for lower electronic states ran on each final structure, and included magnetic ones. HSE06 and PBEsol repeated the main sites as single points on r²SCAN's structures, at 480 and 480 eV. The structures were scaled by 0.998 for PBEsol, which brings the pure host to that functional's own volume. There is no spin–orbit coupling, and no vibration or temperature. Neighbours are listed out to 2.64 Å, or to 1.22 times the nearest one's distance if that is more.", "known_errors": "No segregation energy has been checked against a measurement. Wider or longer cells moved ten guests' energies by 0.003 eV (3%) on average, and at most by 0.019. A search with about three times the starts, and harder shakes, changed one of 32 cases drawn at random by over 0.01 eV: an interstitial H, by 0.08. None of those guests had a lone pair.", "doubts": ["Some of these results are doubtful; see the notes after them."], "segregation_energy_on_the_site_nearest_the_fault's_middle_eV": {"r2SCAN": 0.071, "HSE06": 0.079, "PBEsol": 0.064}, "agreement": "The methods agree on the sign. They span 0.015, or 21% of their mean size.", "lowest_site_near_the_fault": {"height_ang": -2.07, "segregation_energy_eV": {"r2SCAN": -0.137, "HSE06": -0.13, "PBEsol": -0.129}}, "sites": [{"height_ang": -1.08, "segregation_energy_eV": {"r2SCAN": 0.071, "HSE06": 0.079, "PBEsol": 0.064}, "r2SCAN": {"without_the_guest": {"neighbours_ang": "2 N at 2.145, 1 N at 2.161, 1 N at 2.207", "bader_charge_e": 1.55}, "neighbours_ang": "3 N at 2.033, 1 N at 2.043", "move_off_the_site_ang": 0.04, "bader_charge_e": 2.21, "gap_on_a_mesh_that_misses_the_band_edges_eV": 0.21}}, {"height_ang": -2.07, "segregation_energy_eV": {"r2SCAN": -0.137, "HSE06": -0.13, "PBEsol": -0.129}, "r2SCAN": {"without_the_guest": {"neighbours_ang": "2 N at 2.141, 2 N at 2.167", "bader_charge_e": 1.56}, "neighbours_ang": "2 N at 2.017, 2 N at 2.034", "move_off_the_site_ang": 0.01, "bader_charge_e": 2.26, "gap_on_a_mesh_that_misses_the_band_edges_eV": 0.2}}, {"height_ang": -4.13, "segregation_energy_eV": {"r2SCAN": 0.047}, "r2SCAN": {"without_the_guest": {"neighbours_ang": "2 N at 2.159, 2 N at 2.167", "bader_charge_e": 1.55}, "neighbours_ang": "4 N at 2.035", "move_off_the_site_ang": 0.01, "bader_charge_e": 2.22, "gap_on_a_mesh_that_misses_the_band_edges_eV": 0.22}}, {"height_ang": -5.15, "segregation_energy_eV": {"r2SCAN": -0.014}, "r2SCAN": {"without_the_guest": {"neighbours_ang": "3 N at 2.161, 1 N at 2.171", "bader_charge_e": 1.55}, "neighbours_ang": "3 N at 2.033, 1 N at 2.040", "move_off_the_site_ang": 0.01, "bader_charge_e": 2.23, "gap_on_a_mesh_that_misses_the_band_edges_eV": 0.21}}, {"height_ang": -7.2, "segregation_energy_eV": {"r2SCAN": 0.01}, "r2SCAN": {"without_the_guest": {"neighbours_ang": "3 N at 2.162, 1 N at 2.170", "bader_charge_e": 1.55}, "neighbours_ang": "3 N at 2.034, 1 N at 2.039", "move_off_the_site_ang": 0.01, "bader_charge_e": 2.22, "gap_on_a_mesh_that_misses_the_band_edges_eV": 0.22}}, {"height_ang": -8.22, "role": "the reference", "stands_at_eV": 0.0, "r2SCAN": {"without_the_guest": {"neighbours_ang": "3 N at 2.161, 1 N at 2.171", "bader_charge_e": 1.55}, "neighbours_ang": "3 N at 2.034, 1 N at 2.039", "move_off_the_site_ang": 0.01, "bader_charge_e": 2.23, "gap_on_a_mesh_that_misses_the_band_edges_eV": 0.21}}], "relaxation_volume_at_the_reference_from_the_cell's_pressure_r2SCAN_ang3": 4.8, "clean_fault_r2SCAN": {"energy_mJ_per_m2": 209, "expansion_along_the_normal_ang": 0.058, "volume_for_each_site_ang3": 15.64}, "perfect_crystal_r2SCAN": {"space_group": "P6_3mc (186)", "unstrained_cell_to_which_the_indices_refer": {"a_ang": 3.548, "b_ang": 3.548, "c_ang": 5.722, "alpha": 90.0, "beta": 90.0, "gamma": 120.0}, "bulk_modulus_at_fixed_shape_and_sites_GPa": 140, "unstrained_gap_eV": 0.08}, "structures_r2SCAN": {"about": "The atoms are those nearest the guest, in Å from it, with z along the fault's normal.", "cell_ang": [[10.643, 0.0, 0.0], [0.0, 11.444, 0.0], [0.0, 0.0, 36.984]], "at_a_height_of_-1.08_ang": ["Sb 0.000 0.000 0.000", "N -1.671 0.666 -0.946", "N 1.671 0.666 -0.946", "N 0.000 0.039 2.036", "N 0.000 -2.043 -0.044", "In 0.000 -2.237 2.179", "In -1.809 -2.853 -1.034", "In 1.809 -2.853 -1.034", "In -1.764 2.903 -0.989", "In 1.764 2.903 -0.989", "N 0.000 3.545 0.016", "In -1.763 -0.009 -3.100", "In 1.763 -0.009 -3.100", "In 3.572 0.032 0.005", "In -3.572 0.032 0.005", "In -1.802 0.711 3.146", "In 1.802 0.711 3.146"], "at_the_reference": ["Sb 0.000 0.000 0.000", "N 0.000 0.655 -1.924", "N 1.668 0.655 0.962", "N -1.668 0.655 0.962", "N 0.000 -2.039 0.000", "In 1.805 -2.861 1.043", "In -1.805 -2.861 1.043", "In 0.000 -2.862 -2.088", "In 1.769 2.901 1.023", "In -1.769 2.901 1.023", "In 0.000 2.902 -2.047", "N 0.000 3.560 0.000", "In 1.806 -0.012 -3.081", "In -1.806 -0.012 -3.081", "In 3.572 -0.010 -0.024", "In -3.572 -0.010 -0.024", "In 1.762 -0.010 3.110", "In -1.762 -0.010 3.110"]}, "notes_on_the_results": {"doubts": ["In HSE06 the DFT code warned of gap_may_close. That is a numerical caution on a cell with little or no gap, and not a finding.", "The cell is neutral, but by its Bader charge the guest is probably ionised, with two electrons in the conduction band."]}, "run_times": ["r²SCAN relaxation of the perfect crystal, in the DFT code (4 atoms): 14 s on 8 vCPUs (AMD EPYC).", "a search of a boundary's structures on the learned potential PET-MAD (48 atoms): 53 s on 16 vCPUs (AMD EPYC).", "r²SCAN relaxation of a fault, with single points of it and of the perfect crystal, in the DFT code (48 atoms): 321 s on 16 vCPUs (AMD EPYC).", "a search of a guest's sites and forms on the learned potential PET-MAD (288 atoms): 127 s on 16 vCPUs (AMD EPYC).", "r²SCAN runs of the wide cell without a guest, in the DFT code, 2 runs (288 atoms): 31 to 540 s each on 16 vCPUs (Intel Xeon).", "r²SCAN relaxation and single point of a guest at one site, in the DFT code (288 atoms): 1,575 s on 32 vCPUs (Intel Xeon).", "r²SCAN relaxation and single point of a guest at one site, in the DFT code, 36 runs (288 atoms): 1,121 to 10,443 s each on 16 vCPUs (AMD EPYC, Intel Xeon).", "r²SCAN relaxation and single point of a guest at one site, in the DFT code, 5 runs (288 atoms): 40 to 41 s each on one H100.", "HSE06 single points on r²SCAN's structures, in the DFT code (288 atoms): 129 s on one H100.", "PBEsol search for the perfect crystal's volume, in the DFT code (4 atoms): 5 s on 8 vCPUs (AMD EPYC).", "PBEsol single points on r²SCAN's structures, in the DFT code, 3 runs (288 atoms): 779 to 953 s each on 16 vCPUs (AMD EPYC 9755, Intel Xeon, Intel Xeon 6975P-C)."]}